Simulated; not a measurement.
{"formula": "Sc5Al2As", "space_group": "I4/mcm", "property": "orbital make-up of the electronic states", "method": {"name": "r²SCAN, with Löwdin's projections of the states", "program": "our DFT code", "known_error": "In our tests on 61 crystals, our DFT code and VASP agreed within 0.05 eV on a centre and 1 point on a share nine times in ten, but another choice of orbitals often changes a share by 10 to 60% of itself, and typically moves a centre by 0.1 eV, or by 0.3 for an early metal's d and 0.7 for a metal's p."}, "notes": ["Our DFT code projects the states on free atoms' orbitals, made orthogonal by Löwdin's method, and our own script averages over energy, so counts and shares are approximate.", "A shell's centre is the mean energy of the middle 80% of its filled states, over all its element's atoms, and its marks are the means around their 10% and 90% points. Its count includes its share of the bonds, so a formally empty shell has one too.", "Energies are from the Fermi level, and states are counted down to −17 eV. A shell may have gaps between its marks, so its centre is a mean and needn't be a level. Weight in a distant band can pull a mark far out, and the centre too.", "Densities of states are of both spins, and are converged to about 5%, except beside narrow peaks and in dips. Those at the Fermi level are averaged over about 0.1 eV, so beside a steep edge they take in its tail.", "The rest of the states lies in shells that aren't named, such as most elements' outer s, or in no orbital, as between the atoms. Most metals' empty p shells aren't projected on, so their neighbours' counts and shares take in part of that weight.", "The d shell of Sc is wide enough to take in part of the neighbours' states, so its weight in the filled states and at the Fermi level can be too high."], "values": {"filled_shells": {"Sc 3d": {"electrons_per_atom": 1.9, "centre_eV": -1.55, "lower_mark_eV": -4.3, "upper_mark_eV": -0.3}, "Al 3p": {"electrons_per_atom": 2.6, "centre_eV": -2.05, "lower_mark_eV": -4.8, "upper_mark_eV": -0.8}, "As 4s": {"electrons_per_atom": 1.6, "centre_eV": -11.51, "lower_mark_eV": -11.6, "upper_mark_eV": -9.8}, "As 4p": {"electrons_per_atom": 4.1, "centre_eV": -3.54, "lower_mark_eV": -4.7, "upper_mark_eV": -1.8}}, "states_at_the_fermi_level_per_eV_per_atom": 0.61, "mean_states_per_eV_per_atom_in_ranges_from_the_fermi_level": {"−1.5 to 0 eV": 0.75, "−0.3 to 0 eV": 0.55, "0 to 0.3 eV": 0.9, "0 to 1.5 eV": 0.93}, "shares_at_the_fermi_level_percent": {"Sc 3d": 83, "Al 3p": 6, "As 4p": 1, "the rest": 9}, "states_at_the_fermi_level_per_eV_per_atom_of_its_element": {"Sc 3d": 0.82, "Al 3p": 0.16, "As 4s": 0.011, "As 4p": 0.037}}, "structure": {"cell": {"a": 7.577, "c": 11.452}, "sites": [["Sc", "4c", 0, 0, 0], ["Sc", "16l", 0.1588, 0.6588, 0.1517], ["Al", "8h", 0.3638, 0.8638, 0], ["As", "4a", 0, 0, 0.25]], "relaxed_in": "r²SCAN", "starting_structure": "a guess, made by putting other elements into a known structure and scaling its cell"}, "ground_state": {"method": "r²SCAN", "program": "our DFT code", "energy_above_hull_meV_per_atom": 86, "magnetic_order": "none"}, "notes_on_the_results": {"notes": ["Within 1.5 eV of the Fermi level the density of states, per eV and atom and averaged over about 0.1 eV, is highest (1.34) at +0.35 eV. Within 1.5 eV of the Fermi level it is lowest (0.47) at −0.85 eV."]}, "run_times": {"this_property": ["Our DFT code, r²SCAN single point with density of states (16 atoms, 6×6×6 k-mesh, 12×12×12 k-mesh for the density of states): 29 s on 16 vCPUs (AMD EPYC)."]}}